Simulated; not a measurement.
{"property": "cleavage with guests", "host": "Ru", "host_structure": "hcp", "plane": "(0 0 0 1)", "guest": "Pb on Ru sites", "coverage": "3.95 per nm², which is 1 in 4 of the plane's own cells", "series": ["The cleavage of hcp Ru on (0 0 0 1), with guests on Ru sites, 1 in 4 cells", "The cleavage of hcp Ru on (0 0 0 1), with Pb on Ru sites"], "definition": "The guests lie in an ordered sheet at the cut. The work of separation is the energy to part the crystal at a cut, per unit area, and so is the sum of the two new faces' energies. The rigid one moves the two sides apart with no atom relaxed, and the traction is its slope with the opening. The relaxed work's change for each guest is the guest's energy on the new face less that in the crystal, which is the segregation energy in Rice and Wang's theory of embrittlement. A negative one weakens the crystal. The number of guests is fixed, as in a fast fracture, and every cell is neutral. The relaxed work takes them from their lowest form in the crystal to their lowest on a face, and the rigid one parts the crystal as it has relaxed around them. The rigid values are those of one cut. The cut one layer further along, or one that leaves the guests on the other half, can be weaker. Other defects of the same atoms in the crystal, such as an interstitial guest beside a vacancy, weren't searched, and may be lower. The z axis is the plane's normal, so a slab's upper face is (0 0 0 1).", "method": "r²SCAN in VASP 6.6.1 (a patched build), on 32 sites that are 17.0 Å thick, in a cell of 5.41 × 5.41 Å at 60°, with about 12.5 Å of vacuum once they're apart. The learned potential PET-MAD ranked the plane's cuts, of which r²SCAN's lowest was taken, and searched the clean faces for a reconstruction in this cell. It then relaxed the guest from the faces' outermost Ru sites, and from each sort of Ru site in the crystal, in 22 relaxations. r²SCAN relaxed the lowest forms, and every value and structure here is DFT's. In the crystal the plane's lattice and the cell's lean were held, and its height relaxed on the coarser mesh, so the traction at no opening isn't quite zero. The guest was given no moment of its own in its relaxations. In the guest's relaxations, the host's own atoms were given moments only on a face whose clean form has some. Proposed forms in which a layer peels off, or a whole dense plane of a clean face slides onto other sites, were left out, since in a metastable crystal they begin another phase. The slab's middle, with 8 of its atoms, was held as in the crystal. The rest was relaxed on 25 k-points, and the energy is on 75 k-points, with Methfessel–Paxton smearing of 0.16 eV and, where its faces differ, a dipole correction. A relaxation had that only if the slab has a gap and its two vacuum levels differ by over 1 eV. The closed cell has the same points in the plane, and its cut was opened by lengthening its third vector, with fewer points along that as it opens, which can move the curve's tail by up to 3% of the work. All values are from plane waves to 600 eV and the PAW datasets Ru_sv_GW and Pb_d_GW. Stresses were corrected for the basis's Pulay stress. Moments, parallel on each face, were tried on any d elements among the atoms that lose bonds. A magnetic state is given if it's over 4 meV lower, so where moments are just setting in, a traction can be too high by a few per cent of the peak. PBEsol, RPBE and r²SCAN+rVV10 repeated the key energies, and the traction at r²SCAN's peak, as single points on its structures, strained to their own lattices, but for r²SCAN+rVV10, which is on r²SCAN's. The other functionals had the starting moments of r²SCAN's magnetic states, and tried no others. Bader's charges are from critic2. Neighbours are listed out to 3.22 Å, or to 1.22 times the nearest one's distance if that is more, and gaps are those on the k-mesh. There is no spin–orbit coupling, zero-point motion or temperature.", "known_errors": "On the cases calculated so far, the main method missed its check against published measurements, most of them taken from abstracts or at second hand: against solutes' measured enthalpies of segregation to elements' surfaces, the sign was right in 63 of 69. The size was off by 85% (0.33 eV) at the median of 30, and typically 1.7 times the measured one, and the order was right in 87% of the pairs whose measurements differ by over 30%. In a few tests, a finer k-mesh, a thicker slab or single points in a second code, our DFT code, moved a guest's change in the relaxed work by about 0.01 eV, or under 1% of its cell's work. A harder search of 9 random cases moved none by over 0.01 eV. Those forms are included, but a face, or a guest on a site, may have a lower one too. The changes in the rigid work and the traction depend far more on the guest's form, and on how it lies to the cut: with N in AlN, two equally low forms give the first as 0.0 and −1.0 eV. ", "doubts": ["Some of these results are doubtful; see the notes after them."], "change_in_the_relaxed_work_eV_per_guest": {"r2SCAN": -3.58, "PBEsol": -3.57, "RPBE": -3.44, "r2SCAN+rVV10": -3.57}, "agreement_on_that_change": "The methods agree on the sign. They span 0.14 eV, or 4% of their mean size.", "change_in_the_relaxed_work_percent": {"r2SCAN": -39.5, "PBEsol": -37.2, "RPBE": -43.7, "r2SCAN+rVV10": -34.6}, "change_in_the_rigid_work_eV_per_guest": {"r2SCAN": -2.58, "PBEsol": -2.47, "RPBE": -2.3, "r2SCAN+rVV10": -2.62}, "change_in_the_peak_traction_percent": {"r2SCAN": -25.8, "PBEsol": -22.2, "RPBE": -24.5, "r2SCAN+rVV10": -24.4}, "agreement_on_the_traction's_change": "The methods agree on the sign. They span 3.6 percentage points, or 15% of their mean size.", "relaxed_work_of_separation_J_per_m2": {"with_guests": {"r2SCAN": 3.47, "PBEsol": 3.85, "RPBE": 2.74, "r2SCAN+rVV10": 4.27}, "clean": {"r2SCAN": 5.74, "PBEsol": 6.12, "RPBE": 4.87, "r2SCAN+rVV10": 6.53}}, "peak_traction_GPa": {"with_guests": {"r2SCAN": 29.4, "PBEsol": 32.7, "RPBE": 26.4, "r2SCAN+rVV10": 31.8}, "clean": {"r2SCAN": 39.6, "PBEsol": 42.1, "RPBE": 34.9, "r2SCAN+rVV10": 42.0}}, "cut": {"bonds_broken_in_the_cell": "12 Ru–Ru of 2.64 Å", "outermost_atoms": "4 Ru on both faces", "gap_between_its_atomic_planes_ang": 2.13}, "perfect_crystal_r2SCAN": {"space_group": "P6_3/mmc (194)", "conventional_cell_to_which_the_indices_refer": {"a_ang": 2.704, "c_ang": 4.26, "gamma": 120.0}, "atoms": [{"element": "Ru", "neighbours_ang": "6 Ru at 2.641, 6 Ru at 2.704", "bader_charge_e": 0.0}]}, "guest_in_the_crystal_r2SCAN": {"distance_from_the_cut's_middle_ang": 1.14, "neighbours_ang": "6 Ru at 2.704, 6 Ru at 2.791", "bader_charge_e": 0.43, "expansion_along_the_normal_on_the_coarser_mesh_ang": 0.17, "that_on_the_finer_mesh_estimated_from_its_remaining_stress_ang": 0.22, "starts_on_the_coarser_mesh": [{"start": "one of the search's", "ended": "as the one given"}], "structure": {"cell_ang": [[5.408, 0.0, 0.0], [2.704, 4.684, 0.0], [0.0, 0.0, 17.211]], "atoms_ang": ["Ru -1.352 -0.822 1.209", "Ru -1.352 0.781 3.262", "Ru -1.352 -0.780 5.406", "Ru -1.352 0.781 7.530", "Ru -1.352 -0.780 9.653", "Ru -1.352 0.781 11.798", "Ru -1.352 -0.822 13.850", "Ru 0.036 1.582 1.209", "Ru -0.017 3.133 3.290", "Ru -0.001 1.561 5.406", "Ru -0.004 3.125 7.530", "Ru -0.001 1.561 9.653", "Ru -0.017 3.133 11.769", "Ru 0.036 1.582 13.850", "Ru -0.014 3.131 16.135", "Ru 1.352 -0.781 1.080", "Ru 1.352 0.761 3.290", "Ru 1.352 -0.781 5.398", "Ru 1.352 0.776 7.530", "Ru 1.352 -0.781 9.661", "Ru 1.352 0.761 11.769", "Ru 1.352 -0.781 13.980", "Ru 1.352 0.764 16.135", "Ru 2.669 1.582 1.209", "Ru 2.722 3.133 3.290", "Ru 2.705 1.561 5.406", "Ru 2.708 3.125 7.530", "Ru 2.705 1.561 9.653", "Ru 2.722 3.133 11.769", "Ru 2.669 1.582 13.850", "Ru 2.718 3.131 16.135", "Pb -1.352 0.781 16.135"]}}, "guest_on_a_face_r2SCAN": {"face": "upper", "height_over_the_host's_outermost_atom_ang": 0.98, "neighbours_ang": "6 Ru at 2.877, 3 Ru at 3.385", "bader_charge_e": 0.28, "work_function_eV": {"upper_face": 4.21, "lower_face": 5.01}, "starts_on_the_coarser_mesh": [{"start": "one of the search's", "ended": "as the one given"}], "structure": {"cell_ang": [[5.408, 0.0, 0.0], [2.704, 4.684, 0.0], [0.0, 0.0, 27.4]], "atoms_ang": ["Ru -1.352 -0.781 6.334", "Ru -1.352 0.781 8.385", "Ru -1.352 -0.782 10.512", "Ru -1.352 0.781 12.641", "Ru -1.352 -0.781 14.771", "Ru -1.352 0.781 16.885", "Ru -1.352 -0.741 19.011", "Ru 0.000 1.561 6.334", "Ru -0.002 3.123 8.375", "Ru 0.001 1.562 10.512", "Ru 0.000 3.123 12.641", "Ru 0.000 1.561 14.771", "Ru 0.001 3.122 16.894", "Ru -0.034 1.541 19.011", "Ru 0.007 3.118 21.053", "Ru 1.352 -0.781 6.337", "Ru 1.352 0.779 8.375", "Ru 1.352 -0.781 10.518", "Ru 1.352 0.781 12.641", "Ru 1.352 -0.781 14.771", "Ru 1.352 0.782 16.894", "Ru 1.352 -0.781 19.016", "Ru 1.352 0.789 21.053", "Ru 2.704 1.561 6.334", "Ru 2.706 3.123 8.375", "Ru 2.703 1.562 10.512", "Ru 2.704 3.123 12.641", "Ru 2.704 1.561 14.771", "Ru 2.703 3.122 16.894", "Ru 2.739 1.541 19.011", "Ru 2.697 3.118 21.053", "Pb -1.352 0.781 22.035"]}}, "clean_slab_r2SCAN": {"work_function_eV": 4.99, "largest_move_from_the_crystal's_sites_ang": 0.09}, "rigid_opening_with_guests_r2SCAN": {"columns": ["opening_ang", "energy_J_per_m2", "traction_GPa", "largest_moment_muB"], "rows": ["0 | 0.0 | -0.29 | –", "0.25 | 0.373 | 25.1 | –", "0.45 | 0.92 | 29.2 | 0.49", "0.52 | 1.125 | 29.4 | 0.54", "0.65 | 1.502 | 28.7 | 0.61", "0.9 | 2.174 | 24.9 | 0.69", "1.4 | 3.167 | 15.2 | 0.76", "2.2 | 3.924 | 5.4 | 0.75", "apart | 4.286 | – | 0.72"]}, "rigid_opening_clean_r2SCAN": {"columns": ["opening_ang", "energy_J_per_m2", "traction_GPa"], "rows": ["0 | 0.0 | 0.15", "0.25 | 0.514 | 33.9", "0.45 | 1.261 | 39.5", "0.5 | 1.456 | 39.6", "0.65 | 2.04 | 38.6", "0.9 | 2.95 | 34.0", "1.4 | 4.334 | 21.6", "2.2 | 5.421 | 7.57", "apart | 5.916 | –"]}, "notes_on_the_results": {"doubts": ["From either of two starts, a single point for PBEsol's value kept under half the moments of the state that it repeats, so it may be another magnetic state's.", "From either of two starts, a single point for RPBE's value kept under half the moments of the state that it repeats, so it may be another magnetic state's.", "r²SCAN gave the host's atoms at the faces moments of up to 0.72 μB, though the crystal isn't a magnet. It tends to overstate metals' magnetism."]}, "run_times": ["r²SCAN relaxation of the crystal, in VASP (2 atoms): 491 s on 16 vCPUs (AMD EPYC).", "a search of cuts and their faces on the learned potential PET-MAD (8 atoms): 147 s on 16 vCPUs (AMD EPYC).", "r²SCAN relaxation of a slab, in VASP (8 atoms): 353 s on 16 vCPUs (AMD EPYC).", "r²SCAN trial of moments, in VASP (8 atoms): 485 s on 16 vCPUs (AMD EPYC).", "r²SCAN relaxation of a slab, from a shake, in VASP (8 atoms): 817 s on 16 vCPUs (AMD EPYC).", "a search of faces in a wider cell on the learned potential PET-MAD (32 atoms): 318 s on 16 vCPUs (AMD EPYC).", "r²SCAN relaxation of a slab, in VASP, 2 runs (32 atoms): 569 to 1,467 s each on 32 vCPUs (AMD EPYC).", "r²SCAN trial of moments, in VASP (32 atoms): 3,075 s on 32 vCPUs (AMD EPYC).", "r²SCAN relaxation of a slab, from a shake, in VASP (32 atoms): 7,187 s on 32 vCPUs (AMD EPYC).", "a search of a guest's sites on the learned potential PET-MAD (32 atoms): 131 s on 16 vCPUs (Intel Xeon).", "r²SCAN single point of the closed cell, in VASP, 3 runs (32 atoms): 388 to 1,419 s each on 32 vCPUs (AMD EPYC, Intel Xeon).", "r²SCAN single point of a slab, in VASP, 4 runs (32 atoms): 1,122 to 5,984 s each on 32 vCPUs (AMD EPYC).", "r²SCAN single point of a partly opened cut, in VASP, 14 runs (32 atoms): 675 to 5,872 s each on 32 vCPUs (AMD EPYC, Intel Xeon).", "PBEsol relaxation of the crystal, in VASP (2 atoms): 73 s on 16 vCPUs (AMD EPYC).", "PBEsol single point of the closed cell, in VASP, 2 runs (32 atoms): 603 to 873 s each on 32 vCPUs (AMD EPYC).", "PBEsol single point of a slab, in VASP, 5 runs (32 atoms): 513 to 2,540 s each on 32 vCPUs (AMD EPYC, Intel Xeon).", "PBEsol single point of a partly opened cut, in VASP, 3 runs (32 atoms): 635 to 2,830 s each on 32 vCPUs (AMD EPYC).", "RPBE relaxation of the crystal, in VASP (2 atoms): 80 s on 16 vCPUs (AMD EPYC).", "RPBE single point of the closed cell, in VASP, 2 runs (32 atoms): 591 to 971 s each on 32 vCPUs (AMD EPYC).", "RPBE single point of a slab, in VASP, 5 runs (32 atoms): 513 to 3,804 s each on 32 vCPUs (AMD EPYC, Intel Xeon).", "RPBE single point of a partly opened cut, in VASP, 3 runs (32 atoms): 788 to 2,147 s each on 32 vCPUs (AMD EPYC, Intel Xeon).", "r²SCAN+rVV10 single point of the closed cell, in VASP, 2 runs (32 atoms): 766 to 1,102 s each on 32 vCPUs (AMD EPYC).", "r²SCAN+rVV10 single point of a slab, in VASP, 4 runs (32 atoms): 769 to 3,273 s each on 32 vCPUs (AMD EPYC).", "r²SCAN+rVV10 single point of a partly opened cut, in VASP, 2 runs (32 atoms): 1,291 to 1,873 s each on 32 vCPUs (AMD EPYC, Intel Xeon).", "r²SCAN relaxation of the crystal with its guest, in VASP (32 atoms): 2,197 s on 32 vCPUs (AMD EPYC)."]}